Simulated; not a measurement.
{"step": "CHNC* → CH* + CN*", "face": "Rh(111)", "method": "r²SCAN+rVV10 single points in two plane-wave PAW programs, our DFT code and VASP 6.6.1 (at 600 eV, mostly on its GW or hard potentials, with real-space projectors and from a rough start in RPBE), on a saddle and the minima on its two sides, as rev-vdW-DF2 made them from a learned potential's path. They share the slab of 64 atoms, the k-mesh and the smearing. Both values are without spin, so that they can be compared. rev-vdW-DF2 found no moment at the saddle, though r²SCAN may have a lower, magnetic state. The minima needn't be the lowest states of the reactants and products, and a star marks what is adsorbed. This tests the programs, and says nothing of the functional's own error.", "bonded": {"before": "C to 3 Rh; N to 1 Rh; C to 2 Rh", "top": "C to 3 Rh (×2); N to 1 Rh", "after": "C to 3 Rh (×2); N to 2 Rh"}, "top_above_the_minimum_before_it_eV": {"our DFT code": 0.584, "VASP": 0.583, "difference": "0.001 eV, 0.2% of their mean size"}, "top_above_the_minimum_after_it_eV": {"our DFT code": 1.378, "VASP": 1.375, "difference": "0.003 eV, 0.2% of their mean size"}, "run_times": ["r²SCAN+rVV10 single point on a slab in our DFT code, with a search for lower electronic states, 3 runs (68 atoms): 160 to 208 s each on 16 vCPUs (AMD EPYC)."]}